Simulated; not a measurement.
{"material": "Fm-3m PtSn₂(110) on I-42d AgAlTe₂(101)", "family": "metals on semiconductors and insulators", "design": {"substrate": "AgAlTe2", "film": "PtSn2", "fit": 1}, "method": "One abrupt interface between two stoichiometric slabs in vacuum, at 0 K, with the film strained to the substrate. Indices are on the axes of each space group's standard setting. Each crystal was relaxed beforehand in r²SCAN+rVV10 in VASP. The learned potential PET-MAD ranked its faces and endings, and with D3 chose the arrangement, and but for magnetic metals and some other magnets set the film's thinning and inner displacements and each slab's far face, which DFT holds as they are. r²SCAN+rVV10 in our DFT code (PAW, 480 eV, dipole correction) relaxed up to 6 Å on each side of the interface, and the same atoms of each slab alone, for up to three pairs of endings. The values are those of the pair with the highest work of separation less the cost of its two cuts, which is the potential's less what the bare slabs gain in DFT. Band edges are those of the unstrained bulk crystals in HSE06, plus any spin–orbit shift from r²SCAN in VASP, lined up by the atoms' potentials in each slab's middle, and followed to the interface along any field there.", "check_against_measurements": {"summary": "The barriers were compared with published measurements on 249 pairs, whatever face was measured and with a pair's two barriers related by its measured gap, and were 0.45 eV off for electrons and 0.53 for holes (root mean square), with the largest misses on wide gaps. Their differences between two substrates under one metal beat predicting none, though for electrons only narrowly without the gaps of over 5 eV, but those between two metals on one substrate didn't: they were 0.44 eV off against 0.38, though 70% of those measured at 0.2 eV or more had the right sign. The works were compared with those of 62 pairs, mostly from liquid drops on ceramics or glass and then raised by 28% (the median by which the solid metals' calculated surface energies exceed their liquids' measured surface tensions), and were 0.76 J/m² too high on average, most of all on nitrides, SiC and diamond, and their differences were worse than predicting none (1.04 against 0.54 J/m²). The dipole is unchecked. Where two metals' barriers were calculated to differ by 0.65 eV or more, the measured difference was typically a third of that, so a ranking of metals is the calculation's, and may not hold in real contacts. The 25 electron barriers that were calculated at 0.6 eV or less, with 1.5 eV or more for holes, were 0.5 eV too low on average. About a fifth of the library was added after this comparison: most of its magnets, ordered alloys and semimetals, every crystal of over 24 atoms, and those with Pr, Nd or a noble gas. Eleven electron barriers with those metals, seven of them Cr's, were then 0.77 eV off, or 0.43 without Cr on BN, which was 2.2 eV too low. Three more were stopped unfinished.", "properties": {"electron barrier": {"bar": "missed, with an error in a change of substrate of 0.63 eV, against a bar of 0.40 and 1.31 for predicting no change", "least_change_taken_as_resolved": "0.65 eV"}, "hole barrier": {"bar": "missed, with an error in a change of substrate of 0.80 eV, against a bar of 0.40 and 1.71 for predicting no change", "least_change_taken_as_resolved": "0.8 eV"}}, "failed": {"a barrier's change between two metals on one substrate": "an error of 0.44 eV, against a bar of 0.40 and 0.38 for predicting no change", "work of separation": "an error in a change of 1.04 J/m², against a bar of 0.45 and 0.54 for predicting no change"}}, "known_limit": "Against measurements of liquid metals on crystals with a gap, this method's works of separation did worse than predicting no change. They are those of ideal, clean faces, and can be many times the measured ones, above all on diamond, SiC and nitrides. Our DFT code often warns that a k-mesh, which is shifted off Γ, lacks the crystal's symmetry. For 107 bulk crystals with that warning, the HSE06 gaps were within 0.1 eV of VASP's. Its effect on the slabs is untested.", "warnings": ["Nothing tests how far the two crystals would react in time, or whether this interface could be grown. Other faces, endings or oxygen contents can give very different values."], "caution": "Some of these results are doubtful; see the notes after them.", "substrate": {"formula": "AgAlTe2", "space_group": "I-42d", "lattice_lengths_A": [6.338, 6.338, 12.03], "face": "(101)", "cells_in_the_ending": 1, "outer_planes_before_relaxing": "Ag, Te at 0.7 Å, Ag at 1.4 Å, Te at 2.2 Å", "on_the_relaxed_bare_face": "each element's outermost atom lies at a depth of 0.0 Å for Te, 0.7 Å for Ag and 2.3 Å for Al", "hse06_gap_eV": 1.96, "r2scan_rvv10_gap_without_spin_orbit_coupling_eV": 1.71, "spin_orbit_coupling_included": true, "bare_ionisation_energy_eV": 5.44, "bare_electron_affinity_eV": 3.47}, "film": {"formula": "PtSn2", "space_group": "Fm-3m", "lattice_lengths_A": [6.455, 6.455, 6.455], "face": "(110)", "cells_in_the_ending": 1, "outer_planes_before_relaxing": "PtSn₂, PtSn₂ at 2.3 Å", "on_the_relaxed_bare_face": "each element's outermost atom lies at a depth of 0.0 Å for Sn and 0.3 Å for Pt", "note": "The lattice lengths are the unstrained crystal's, and the bare levels the strained film's.", "bare_work_function_eV": 4.46}, "fit": "3 cells of PtSn₂(110) on 2 of AgAlTe₂(101), with [001] along [010], in 86.2 Å² and 118 atoms; the film is strained by −0.7% and −1.8% in the plane and +1.6% along its normal", "values": {"electron_barrier_eV": 1.13, "hole_barrier_eV": 0.83, "work_of_separation_J_per_m2": 0.59, "shortest_distance_across_A": 2.69, "interface_dipole_eV": -0.14}, "standard_errors": {"work_of_separation_J_per_m2": 0.01, "electron_barrier_eV": 0.02, "hole_barrier_eV": 0.02, "interface_dipole_eV": 0.04, "shortest_distance_across_A": 0.12}, "definitions": {"electron_barrier_eV": "The substrate's conduction edge less the Fermi level.", "hole_barrier_eV": "The Fermi level less the substrate's valence edge.", "work_of_separation_J_per_m2": "The energy to part the interface into two relaxed slabs, with the film still strained.", "shortest_distance_across_A": "The shortest distance between an atom of the substrate and one of the film.", "interface_dipole_eV": "How far joining raises the film's levels against the substrate's, from where a common vacuum level puts them.", "standard_errors": "Rough allowances for tied endings, a field in a slab, charge in r²SCAN's bands or a semimetal's gap on the k-mesh. They aren't statistical, and leave out the method's own error."}, "search": ["the learned potential PET-MAD, with D3's dispersion, relaxed 32 placings of 2 pairs of endings, and has a work of separation of 0.75 J/m² for this one", "AgAlTe₂ ends, before relaxing and in one cell of its face, in Ag, Te at 0.7 Å, Ag at 1.4 Å, Te at 2.2 Å", "PtSn₂ ends, before relaxing and in one cell of its face, in PtSn₂, PtSn₂ at 2.3 Å"], "other_endings": ["in the same DFT with AgAlTe₂ ending in Te, Al at 0.6 Å, Te at 1.3 Å, Al at 2.0 Å, which ranks 0.02 J/m² behind: electron barrier 1.09 eV, hole barrier 0.87 eV, dipole −0.21 eV and work of separation 0.57 J/m², with a bare ionisation energy of 5.55 eV for AgAlTe₂ and Pt–Al nearest across (its joined cell's furthest atom, of Te, moved 0.62 Å)", "another pair of endings ties with the first, in this ranking or in the potential's alone, so its values could have come first"], "bonding": "shortest distance across 2.69 Å (Sn–Ag, the film's atom first); contacts within 1.17 times their covalent radii and 0.7 Å of both atoms' shortest: Sn–Ag 7.0 per nm² at 2.69–3.23 Å, Pt–Ag 2.3 per nm² at 2.71–2.80 Å, Pt–Te 1.2 per nm² at 2.76 Å, Sn–Te 2.3 per nm² at 2.99–3.22 Å", "structure": {"cell_A": [[6.338, 0.0, 0.0], [0.0, 13.597, 0.0], [0.0, 0.0, 48.0]], "symbols": "Te Al Te Al Te Ag Te Ag Te Al Te Al Te Ag Te Ag Te Al Te Al Te Ag Te Ag Te Al Te Al Te Ag Te Ag Te Al Te Al Te Ag Te Ag Te Al Te Al Te Ag Te Ag Te Al Te Al Te Ag Te Ag Te Al Te Al Te Ag Te Ag Pt Sn Sn Pt Sn Sn Pt Sn Sn Pt Sn Sn Pt Sn Sn Pt Sn Sn Pt Sn Sn Pt Sn Sn Pt Sn Sn Pt Sn Sn Pt Sn Sn Pt Sn Sn Pt Sn Sn Pt Sn Sn Pt Sn Sn Pt Sn Sn Pt Sn Sn Pt Sn Sn", "substrate_atoms": 64, "positions_from_the_learned_potential_A": [[1.66, 1.18, 6.58], [2.75, 3.09, 7.83], [1.63, 5.38, 7.54], [0.0, 0.51, 8.46], [4.88, 2.64, 9.18], [0.15, 4.86, 9.83], [1.43, 13.58, 10.6], [3.15, 2.06, 11.28], [1.58, 4.2, 12.13], [3.17, 6.21, 12.71], [4.88, 1.48, 13.41], [6.34, 3.55, 14.12], [4.75, 5.56, 14.7], [3.17, 0.89, 15.52], [1.46, 2.96, 16.22], [3.17, 5.03, 16.92], [4.75, 0.36, 17.73], [6.34, 2.37, 18.32], [4.88, 4.44, 19.02], [6.34, 6.51, 19.72], [1.58, 1.72, 20.31], [3.17, 3.84, 21.12], [1.46, 5.91, 21.83], [6.34, 1.18, 22.53], [4.82, 3.32, 23.3], [0.0, 5.37, 23.91], [1.65, 0.58, 24.75], [3.21, 2.65, 25.24], [1.92, 4.91, 25.67], [0.48, 13.35, 27.22], [4.76, 1.98, 27.26], [0.37, 3.89, 27.58], [4.82, 7.98, 6.58], [5.92, 9.89, 7.83], [4.8, 12.18, 7.54], [3.17, 7.31, 8.46], [1.71, 9.44, 9.18], [3.32, 11.66, 9.83], [4.6, 6.78, 10.6], [6.32, 8.86, 11.28], [4.75, 11.0, 12.13], [6.34, 13.01, 12.71], [1.71, 8.28, 13.41], [3.17, 10.35, 14.12], [1.58, 12.36, 14.7], [6.34, 7.69, 15.52], [4.62, 9.76, 16.22], [6.34, 11.83, 16.92], [1.58, 7.16, 17.73], [3.17, 9.17, 18.32], [1.71, 11.24, 19.02], [3.17, 13.3, 19.72], [4.75, 8.51, 20.31], [6.34, 10.64, 21.12], [4.62, 12.71, 21.83], [3.17, 7.98, 22.53], [1.59, 10.15, 23.33], [3.17, 12.17, 23.95], [4.81, 7.37, 24.7], [6.21, 9.54, 25.21], [4.72, 11.56, 25.99], [3.78, 6.73, 27.23], [1.25, 8.61, 27.2], [2.4, 11.13, 27.67], [0.76, 13.32, 41.16], [2.39, 11.06, 41.42], [5.47, 11.06, 41.41], [3.93, 11.05, 38.95], [5.51, 13.32, 39.03], [2.36, 13.32, 39.03], [0.76, 13.32, 36.7], [2.36, 11.05, 36.71], [5.5, 11.05, 36.7], [3.93, 11.05, 34.39], [5.53, 13.32, 34.39], [2.34, 13.32, 34.38], [0.77, 13.33, 32.07], [2.35, 11.11, 32.12], [5.56, 11.04, 32.12], [3.97, 11.04, 30.0], [5.51, 13.24, 29.73], [2.29, 13.27, 29.56], [0.76, 4.26, 41.16], [2.39, 1.99, 41.42], [5.47, 1.99, 41.41], [3.93, 1.99, 38.95], [5.51, 4.26, 39.03], [2.36, 4.26, 39.03], [0.76, 4.25, 36.7], [2.36, 1.99, 36.71], [5.5, 1.99, 36.7], [3.93, 1.99, 34.39], [5.53, 4.25, 34.39], [2.34, 4.25, 34.38], [0.74, 4.24, 32.12], [2.33, 2.0, 32.03], [5.48, 1.96, 32.03], [3.84, 1.96, 29.83], [5.41, 4.3, 29.89], [2.26, 4.31, 29.63], [0.76, 8.79, 41.16], [2.39, 6.53, 41.42], [5.47, 6.52, 41.41], [3.93, 6.52, 38.95], [5.51, 8.79, 39.03], [2.36, 8.79, 39.03], [0.76, 8.79, 36.7], [2.36, 6.52, 36.71], [5.5, 6.52, 36.7], [3.93, 6.52, 34.39], [5.53, 8.79, 34.39], [2.34, 8.79, 34.38], [0.78, 8.78, 32.07], [2.33, 6.46, 32.11], [5.52, 6.55, 32.11], [3.92, 6.54, 29.93], [5.55, 8.78, 29.59], [2.48, 8.81, 29.93]], "relaxed_positions_A": [[1.66, 1.18, 6.58], [2.75, 3.09, 7.83], [1.63, 5.38, 7.54], [0.0, 0.51, 8.46], [4.88, 2.64, 9.18], [0.15, 4.86, 9.83], [1.43, 13.58, 10.6], [3.15, 2.06, 11.28], [1.58, 4.2, 12.13], [3.17, 6.21, 12.71], [4.88, 1.48, 13.41], [6.34, 3.55, 14.12], [4.75, 5.56, 14.7], [3.17, 0.89, 15.52], [1.46, 2.96, 16.22], [3.17, 5.03, 16.92], [4.75, 0.36, 17.73], [6.34, 2.37, 18.32], [4.88, 4.44, 19.02], [6.34, 6.51, 19.72], [1.58, 1.72, 20.31], [3.17, 3.84, 21.12], [1.46, 5.91, 21.83], [6.34, 1.18, 22.53], [4.81, 3.31, 23.29], [0.01, 5.34, 23.93], [1.64, 0.56, 24.75], [3.2, 2.64, 25.26], [1.93, 4.9, 25.68], [0.48, 13.33, 27.25], [4.74, 1.95, 27.26], [0.35, 3.87, 27.56], [4.82, 7.98, 6.58], [5.92, 9.89, 7.83], [4.8, 12.18, 7.54], [3.17, 7.31, 8.46], [1.71, 9.44, 9.18], [3.32, 11.66, 9.83], [4.6, 6.78, 10.6], [6.32, 8.86, 11.28], [4.75, 11.0, 12.13], [6.34, 13.01, 12.71], [1.71, 8.28, 13.41], [3.17, 10.35, 14.12], [1.58, 12.36, 14.7], [6.34, 7.69, 15.52], [4.62, 9.76, 16.22], [6.34, 11.83, 16.92], [1.58, 7.16, 17.73], [3.17, 9.17, 18.32], [1.71, 11.24, 19.02], [3.17, 13.3, 19.72], [4.75, 8.51, 20.31], [6.34, 10.64, 21.12], [4.62, 12.71, 21.83], [3.17, 7.98, 22.53], [1.6, 10.15, 23.31], [3.17, 12.17, 23.96], [4.81, 7.36, 24.69], [6.23, 9.52, 25.21], [4.74, 11.54, 25.97], [3.93, 6.74, 27.28], [1.34, 8.59, 27.16], [2.43, 11.13, 27.69], [0.75, 13.35, 41.2], [2.38, 11.08, 41.46], [5.46, 11.08, 41.45], [3.92, 11.08, 38.98], [5.5, 13.34, 39.07], [2.35, 13.34, 39.07], [0.76, 13.34, 36.74], [2.35, 11.08, 36.74], [5.49, 11.07, 36.74], [3.92, 11.07, 34.42], [5.52, 13.34, 34.43], [2.33, 13.34, 34.42], [0.77, 13.35, 32.14], [2.35, 11.13, 32.14], [5.55, 11.05, 32.14], [3.97, 11.05, 30.04], [5.49, 13.27, 29.8], [2.27, 13.31, 29.58], [0.75, 4.28, 41.2], [2.38, 2.02, 41.46], [5.46, 2.01, 41.45], [3.92, 2.01, 38.98], [5.5, 4.28, 39.07], [2.35, 4.28, 39.07], [0.76, 4.28, 36.74], [2.35, 2.01, 36.74], [5.49, 2.01, 36.74], [3.92, 2.01, 34.42], [5.52, 4.28, 34.43], [2.33, 4.28, 34.42], [0.73, 4.26, 32.19], [2.32, 2.02, 32.07], [5.45, 1.98, 32.06], [3.81, 1.98, 29.86], [5.41, 4.31, 29.89], [2.25, 4.3, 29.65], [0.75, 8.81, 41.2], [2.38, 6.55, 41.46], [5.46, 6.55, 41.45], [3.92, 6.54, 38.98], [5.5, 8.81, 39.07], [2.35, 8.81, 39.07], [0.76, 8.81, 36.74], [2.35, 6.54, 36.74], [5.49, 6.54, 36.74], [3.92, 6.54, 34.42], [5.52, 8.81, 34.43], [2.33, 8.81, 34.42], [0.77, 8.8, 32.14], [2.33, 6.47, 32.13], [5.51, 6.58, 32.12], [3.91, 6.53, 29.98], [5.52, 8.77, 29.55], [2.44, 8.81, 29.94]], "largest_force_eV_per_A": 0.028}, "notes_on_the_results": {"warnings": ["Alone, the slab of AgAlTe₂ has rearranged, moving an atom of Ag by 1.3 Å. Its bare levels are that slab's, and the work is measured against it."]}, "run_times": ["structure search with the learned potential PET-MAD and D3 (118 atoms): 180 s on 16 vCPUs (Intel Xeon).", "r²SCAN+rVV10 potentials and edges of a bulk crystal in our DFT code (8 atoms): 5 s on 16 vCPUs (AMD EPYC).", "HSE06 band edges of a bulk crystal in our DFT code (8 atoms): 17 s on 16 vCPUs (AMD EPYC).", "r²SCAN+rVV10 relaxation of a slab in our DFT code, 5 runs (54 to 118 atoms): 90 to 800 s each on 16 vCPUs (Intel Xeon).", "r²SCAN+rVV10 single point of a slab in our DFT code, 2 runs (118 atoms): 191 to 194 s each on 60 vCPUs (AMD EPYC).", "r²SCAN+rVV10 single point of a slab in our DFT code, 3 runs (54 to 64 atoms): 45 to 254 s each on 16 vCPUs (AMD EPYC, Intel Xeon)."]}